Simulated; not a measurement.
{"formula": "FrBaSb", "space_group": "Pnma", "property": "relaxed structure and formation energy", "method": {"name": "r²SCAN+rVV10", "program": "dft", "known_error": "On compounds with a large volume per atom in our tests, it missed measured formation enthalpies by 0.06 eV per atom and volumes by 1.7% on average."}, "notes": ["A learned potential took the relaxation's first steps, and DFT finished it. No distortion of lower symmetry was looked for, except any that an order of spins or orbitals brings, so the crystal may be unstable against one.", "The values with spin–orbit coupling rest on a further run, with no atom moved. All the others leave it out.", "The hull is built from a list of measured and predicted phases of these elements, in the same method. Most of those were relaxed by a learned potential and then loosely by DFT, which in a few left the potential's cell as it was.", "Our list of phases has no other structure of this formula, so none was compared.", "Nearly all the compounds of Fr from which the hull is built are copies of like elements' compounds, so a missing competing phase is likelier than usual.", "Francium has no stable isotope, so this crystal is radioactive.", "The gap in r²SCAN+rVV10 is typically 20 to 30% too narrow, by our tests."], "structure": {"cell": {"a": 9.904, "b": 5.856, "c": 9.956}, "sites": [["Fr", "4c", 0.0081, 0.25, 0.1692], ["Ba", "4c", 0.152, 0.25, 0.5831], ["Sb", "4c", 0.3015, 0.25, 0.898]], "relaxed_in": "r²SCAN+rVV10", "before_relaxation": {"source": "a guess, made by putting other elements into another crystal's structure, with its cell estimated from like compounds, by learned potentials and a fit to DFT's volumes", "space_group": "Pnma", "cell": {"a": 9.946, "b": 5.9, "c": 10.237}, "sites": [["Fr", "4c", 0.0086, 0.25, 0.1756], ["Ba", "4c", 0.152, 0.25, 0.5832], ["Sb", "4c", 0.2957, 0.25, 0.9002]]}}, "values": {"formation_energy_eV_per_atom": -0.987, "energy_above_hull_meV_per_atom": 0, "band_gap_eV": 1.38, "gap_is_direct": true, "least_direct_gap_eV": 1.38, "density_g_per_cm3": 5.55, "volume_Å3_per_atom": 48.12, "magnetic_order": "none", "formation_energy_with_spin_orbit_eV_per_atom": -0.995, "band_gap_with_spin_orbit_eV": 1.35, "least_direct_gap_with_spin_orbit_eV": 1.35, "dimensions_of_bonding": 3, "is_polar": false, "nearest_neighbours_Å": {"Ba–Sb": 3.47, "Fr–Sb": 3.97}, "neighbours": {"Fr": "5 Sb (1 at 3.97, 2 at 4.16 and 2 at 4.29 Å), 6 Ba at 4.14 to 4.54 Å and 2 Fr at 4.47 Å [1 more Sb at 4.77 Å]", "Ba": "4 Sb (1 at 3.47, 1 at 3.48 and 2 at 3.49 Å), 6 Fr at 4.14 to 4.54 Å and 2 Ba at 4.51 Å", "Sb": "4 Ba (1 at 3.47, 1 at 3.48 and 2 at 3.49 Å) and 5 Fr (1 at 3.97, 2 at 4.16 and 2 at 4.29 Å) [1 more Fr at 4.77 Å]"}, "lowest_mixture_of_other_formulas": [{"formula": "Ba3Sb2", "space_group": "Pnma", "share_of_atoms": 0.556, "formation_energy_eV_per_atom": -1.299, "structure_is_from": "our own calculations"}, {"formula": "Fr3Sb", "space_group": "Fm-3m", "share_of_atoms": 0.444, "formation_energy_eV_per_atom": -0.488, "structure_is_by_analogy": true}], "energy_above_that_mixture_meV_per_atom": -49}, "notes_on_the_results": {"notes": ["The formation energy is relative to bcc Fr (a calculated form, as the solid has never been made), bcc Ba and rhombohedral Sb.", "The relaxed crystal is itself among the listed phases, one built by analogy with a form of CsBaSb.", "No moments survive from a start with parallel spins.", "The band gap is direct, at Γ."]}, "run_times": {"relaxation_and_ground_state": ["The learned potential PET-MAD, first guess at the structure, which DFT may not use (12 atoms): 12 s on 4 vCPUs (AMD EPYC).", "r²SCAN+rVV10 single point, 2 runs (12 atoms): 49 s (12 k-points) and 2.1 min (16 k-points, spin-polarised) on 4 vCPUs (Intel Xeon).", "r²SCAN+rVV10 relaxation (12 atoms, 16 k-points, 9 steps): 6.8 min on 4 vCPUs (Intel Xeon).", "r²SCAN+rVV10 relaxation (12 atoms, 72 k-points, 2 steps): 39 s on 16 vCPUs (Intel Xeon).", "r²SCAN+rVV10 single point with band energies (12 atoms, 16 k-points, bands at 54 k-points): 34 s on 16 vCPUs (Intel Xeon).", "r²SCAN+rVV10 single point with band energies (12 atoms, 16 k-points, bands at 4 k-points): 47 s on 4 vCPUs (Intel Xeon).", "r²SCAN+rVV10+SOC single point with band energies (12 atoms, 12 k-points, bands at 13 k-points): 2.1 min on 16 vCPUs (Intel Xeon).", "Together these used 96 vCPU-minutes."]}}